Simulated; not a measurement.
{"material": "P-3m1 SbTe(0001) on R3m GeTe(11-20)", "family": "junctions of semiconductors and insulators", "design": {"substrate": "GeTe", "film": "SbTe", "fit": 1}, "method": "Our DFT code. r²SCAN+rVV10 with PAW at 480 eV and a dipole correction, on two stoichiometric slabs that meet at one interface, in vacuum. A metal's slab is about 12 Å thick, and another's about 18 to 22 Å, or less in the densest crystals. The learned potential PET-MAD, with D3, thins the strained film, relaxes each slab's far face, and searches the placings of a few stored endings. It moves a magnetic metal, and some other magnets, only as a whole, and those thin as a usual metal does. For up to three pairs of endings, DFT then relaxes up to 6 Å on each side of the interface, with the rest of the film rigid, and the same atoms of each slab alone. The values are those of the pair with the highest work of separation less the cost of its two cuts, which is the potential's less what the bare slabs gain in DFT. Band edges are the unstrained bulk crystals' in HSE06, plus spin–orbit shifts from r²SCAN in VASP where an element is as heavy as Cu (in a magnet, only with Se, Br, Te or I). They are lined up by the atoms' potentials in each slab's middle, and followed to the interface along any field there. Where a metal's carriers enter r²SCAN's own bands, they are read just behind the relaxed atoms. The crystals were relaxed once beforehand in VASP's r²SCAN+rVV10, and PET-MAD ranked their faces.", "check_against_measurements": {"summary": "The valence offsets were compared with published measurements on 103 pairs, whatever face was measured, and the conduction offsets on 40, many of them derived from measured gaps. They were 0.91 and 0.93 eV off (root mean square). Half of the valence offsets were within 0.38 eV, but 19 missed by over 1 eV, and the worst by 3.9 eV. Sorted afterwards, those with a face that is said to be made neutral by a partly filled plane, or with a warning of a field, did no better than predicting no change, and those with a gap of over 6 eV were about 1.2 eV off. The work and the dipole are unchecked. About a fifth of the library was added after this comparison: most of its magnets, ordered alloys and semimetals, every crystal of over 24 atoms, and those with Pr, Nd or a noble gas.", "properties": {"valence offset": {"bar": "missed, with a mean error in a change of 0.92 eV, against a bar of 0.35 and 1.76 for predicting no change", "least_change_taken_as_resolved": "0.95 eV"}, "conduction offset": {"bar": "missed, with a mean error in a change of 0.70 eV, against a bar of 0.35 and 1.42 for predicting no change", "least_change_taken_as_resolved": "0.95 eV"}}}, "known_limit": "Our DFT code often warns that a k-mesh, which is shifted off Γ, lacks the crystal's symmetry. For 107 bulk crystals with that warning, the HSE06 gaps were within 0.1 eV of VASP's. Its effect on the slabs is untested.", "no_result": "The electrons did not reach self-consistency.", "run_times": ["r²SCAN+rVV10 potentials and edges of a bulk crystal in our DFT code, 2 runs (2 to 12 atoms): 6 to 11 s each on 16 vCPUs (AMD EPYC).", "HSE06 band edges of a bulk crystal in our DFT code, 2 runs (2 to 12 atoms): 11 to 38 s each on 16 vCPUs (AMD EPYC).", "structure search with the learned potential PET-MAD and D3 (252 atoms): 330 s on 16 vCPUs (AMD EPYC)."]}